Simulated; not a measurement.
{"series": "The ideal strength of diamond-cubic crystals in shear on (1 1 1) along [1 -1 0]", "what_changes": "the crystal", "about": "These values are gathered from the members' own records, and the series may have further members that aren't given here. A pair of members is compared in the methods that have both. The methods disagree on it if two put it in opposite orders, each by more than any stated margin, and it's otherwise too close to tell if one is within that margin. Signs are counted likewise. A percentage is null where the mean size is within the margin. Agreement between methods doesn't show that they're right.", "quantities": [{"quantity": "the peak stress, in GPa", "methods_and_checks": ["The ideal strength is the first peak of the true stress against the engineering strain, along a path that keeps the cell's periodicity and the symmetry that the load leaves. It is an upper bound for a crystal with no defects, and real ones usually fail far below it. Each functional followed its own path in VASP 6.6.1 (a patched build), but any value of HSE06's is an estimate from a single point. On the cases calculated so far, the main method missed its check against published measurements, most of them taken from abstracts or at second hand: a crystal's lowest limit in shear differed from the stress at an indenter's first pop-in by 38% (1.9 GPa) at the median of 22 crystals, and was the higher in 12, and the order was right in 83% of the pairs whose measurements differ by over 30%."], "members": [{"member": "diamond-cubic C", "r2SCAN": 108.8, "PBEsol": 102.1, "RPBE": 99.8, "HSE06": 118.8}, {"member": "diamond-cubic Si", "note": "HSE06's estimate is rough, since on its coarser k-mesh the same estimate of r²SCAN's own stress is 6% off.", "r2SCAN": 10.4, "PBEsol": 7.64, "RPBE": 8.8, "HSE06": 10.1}, {"member": "diamond-cubic Ge", "note": "HSE06's estimate is rough, since on its coarser k-mesh the same estimate of r²SCAN's own stress is 26% off.", "r2SCAN": 7.19, "PBEsol": 5.52, "RPBE": 5.65, "HSE06": 7.72}], "agreement": {"margin": 0.2, "all methods": {"on_each_member's_sign": {"agree": 3, "disagree": 0}, "on_each_pair's_order": {"agree": 3, "disagree": 0}}, "PBEsol against r2SCAN": {"on_each_member's_sign": {"agree": 3, "disagree": 0}, "on_each_pair's_order": {"agree": 3, "disagree": 0}, "mean_difference": -3.71, "mean_absolute_difference_as_percent_of_the_mean_size": 8.8, "mean_absolute_difference_in_changes_between_members_as_percent_of_their_mean_size": 5.0}, "RPBE against r2SCAN": {"on_each_member's_sign": {"agree": 3, "disagree": 0}, "on_each_pair's_order": {"agree": 3, "disagree": 0}, "mean_difference": -4.05, "mean_absolute_difference_as_percent_of_the_mean_size": 9.6, "mean_absolute_difference_in_changes_between_members_as_percent_of_their_mean_size": 7.3}, "HSE06 against r2SCAN": {"on_each_member's_sign": {"agree": 3, "disagree": 0}, "on_each_pair's_order": {"agree": 3, "disagree": 0}, "mean_difference": 3.41, "mean_absolute_difference_as_percent_of_the_mean_size": 8.6, "mean_absolute_difference_in_changes_between_members_as_percent_of_their_mean_size": 10.1}}}, {"quantity": "the strain at the peak, in per cent", "methods_and_checks": ["The ideal strength is the first peak of the true stress against the engineering strain, along a path that keeps the cell's periodicity and the symmetry that the load leaves. It is an upper bound for a crystal with no defects, and real ones usually fail far below it. Each functional followed its own path in VASP 6.6.1 (a patched build), but any value of HSE06's is an estimate from a single point. On the cases calculated so far, the main method missed its check against published measurements, most of them taken from abstracts or at second hand: a crystal's lowest limit in shear differed from the stress at an indenter's first pop-in by 38% (1.9 GPa) at the median of 22 crystals, and was the higher in 12, and the order was right in 83% of the pairs whose measurements differ by over 30%."], "members": [{"member": "diamond-cubic C", "r2SCAN": 29.0, "PBEsol": 28.0, "RPBE": 28.9}, {"member": "diamond-cubic Si", "note": "HSE06's estimate is rough, since on its coarser k-mesh the same estimate of r²SCAN's own stress is 6% off.", "r2SCAN": 28.0, "PBEsol": 24.5, "RPBE": 28.0}, {"member": "diamond-cubic Ge", "note": "HSE06's estimate is rough, since on its coarser k-mesh the same estimate of r²SCAN's own stress is 26% off.", "r2SCAN": 24.5, "PBEsol": 22.5, "RPBE": 24.5}], "agreement": {"margin": 2.0, "all methods": {"on_each_member's_sign": {"agree": 3, "disagree": 0}, "on_each_pair's_order": {"agree": 1, "disagree": 0, "too_close_to_tell": 2}}, "PBEsol against r2SCAN": {"on_each_member's_sign": {"agree": 3, "disagree": 0}, "on_each_pair's_order": {"agree": 1, "disagree": 0, "too_close_to_tell": 2}, "mean_difference": -2.17, "mean_absolute_difference_as_percent_of_the_mean_size": 8.0, "mean_absolute_difference_in_changes_between_members_as_percent_of_their_mean_size": 55.6}, "RPBE against r2SCAN": {"on_each_member's_sign": {"agree": 3, "disagree": 0}, "on_each_pair's_order": {"agree": 2, "disagree": 0, "too_close_to_tell": 1}, "mean_difference": -0.0333, "mean_absolute_difference_as_percent_of_the_mean_size": 0.1, "mean_absolute_difference_in_changes_between_members_as_percent_of_their_mean_size": 2.2}}}]}